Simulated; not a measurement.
{"series": "Guests at the (10-11)[1-210] symmetric tilt boundary of Ti (hcp)", "what_changes": "the guest", "about": "These values are gathered from the members' own records, and the series may have further members that aren't given here. A pair of members is compared in the methods that have both. The methods disagree on it if two put it in opposite orders, each by more than any stated margin, and it's otherwise too close to tell if one is within that margin. Signs are counted likewise. A percentage is null where the mean size is within the margin. Agreement between methods doesn't show that they're right.", "quantities": [{"quantity": "segregation energy, in eV: the guest's lowest form at the boundary less its lowest in the bulk, so negative where it's bound", "methods_and_checks": ["r²SCAN relaxations, from a learned potential's search, with the other methods as single points on those structures, scaled to their own lattices. They're at 0 K, with one guest in a small periodic cell. In our tests on 14 cases in metals, twice the area moved the lowest segregation energy by 0.04 eV on average (6% of the mean size, and at most 0.20 eV), and the change in the work of separation by 0.05 eV on average (5% of the mean size, and at most 0.39 eV). Harder searches on other potentials found a form over 0.05 eV lower, in the bulk or at the boundary, in none of 40 random cases, and on the faces in 1 of 40. This sort missed its lab check, of segregation energies in metals. Differences between guests' enthalpies in one metal were off by 0.43 eV, or 139% of their measured size. The median of three of our higher-energy boundaries stood for a polycrystal. Ours is the lowest site's energy at 0 K, while a measurement is made hot, and averages over many sites."], "members": [{"member": "O", "r²SCAN": -0.05, "PBEsol": -0.03, "RPBE": -0.04}, {"member": "Cd", "r²SCAN": -0.11, "PBEsol": -0.1, "RPBE": -0.1}], "agreement": {"margin": 0.05, "all methods": {"on_each_member's_sign": {"agree": 1, "disagree": 0, "too_close_to_tell": 1}, "on_each_pair's_order": {"agree": 1, "disagree": 0}}, "PBEsol against r²SCAN": {"on_each_member's_sign": {"agree": 1, "disagree": 0, "too_close_to_tell": 1}, "on_each_pair's_order": {"agree": 1, "disagree": 0}, "mean_difference": 0.015, "mean_absolute_difference_as_percent_of_the_mean_size": 18.8, "mean_absolute_difference_in_changes_between_members_as_percent_of_their_mean_size": 16.7}, "RPBE against r²SCAN": {"on_each_member's_sign": {"agree": 1, "disagree": 0, "too_close_to_tell": 1}, "on_each_pair's_order": {"agree": 1, "disagree": 0}, "mean_difference": 0.01, "mean_absolute_difference_as_percent_of_the_mean_size": 12.5, "mean_absolute_difference_in_changes_between_members_as_percent_of_their_mean_size": 0.0}}}, {"quantity": "change in the ideal work of separation, in eV for each guest, when the boundary is parted into two free faces, with the guest in its lowest form on or just under either face", "methods_and_checks": ["r²SCAN relaxations, from a learned potential's search, with the other methods as single points on those structures, scaled to their own lattices. They're at 0 K, with one guest in a small periodic cell. In our tests on 14 cases in metals, twice the area moved the lowest segregation energy by 0.04 eV on average (6% of the mean size, and at most 0.20 eV), and the change in the work of separation by 0.05 eV on average (5% of the mean size, and at most 0.39 eV). Harder searches on other potentials found a form over 0.05 eV lower, in the bulk or at the boundary, in none of 40 random cases, and on the faces in 1 of 40. This sort passed its lab check, of the sign of a guest's effect on cohesion in metals. Most of those measurements are loose, and the size of the change is unchecked."], "members": [{"member": "O", "note": "In r²SCAN, PBEsol and RPBE, on the faces, the cell without the guest is magnetic, which may be an artefact.", "r²SCAN": -0.11, "PBEsol": -0.25, "RPBE": -0.34}, {"member": "Cd", "note": "In r²SCAN, PBEsol and RPBE, on the faces, the cell without the guest is magnetic, which may be an artefact.", "r²SCAN": -0.82, "PBEsol": -0.88, "RPBE": -0.94}], "agreement": {"margin": 0.05, "all methods": {"on_each_member's_sign": {"agree": 2, "disagree": 0}, "on_each_pair's_order": {"agree": 1, "disagree": 0}}, "PBEsol against r²SCAN": {"on_each_member's_sign": {"agree": 2, "disagree": 0}, "on_each_pair's_order": {"agree": 1, "disagree": 0}, "mean_difference": -0.1, "mean_absolute_difference_as_percent_of_the_mean_size": 21.5, "mean_absolute_difference_in_changes_between_members_as_percent_of_their_mean_size": 11.3}, "RPBE against r²SCAN": {"on_each_member's_sign": {"agree": 2, "disagree": 0}, "on_each_pair's_order": {"agree": 1, "disagree": 0}, "mean_difference": -0.175, "mean_absolute_difference_as_percent_of_the_mean_size": 37.6, "mean_absolute_difference_in_changes_between_members_as_percent_of_their_mean_size": 15.5}}}]}